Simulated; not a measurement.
{"property": "segregation of a dopant, solute or vacancy to a planar fault", "host": "AlAs", "host_structure": "zinc-blende", "fault": "intrinsic stacking fault on (1 1 1)", "guest": "Be on a site of Al, at a charge of −1", "series": ["Guests on sites of Al at the intrinsic stacking fault on (1 1 1) in zinc-blende AlAs"], "definition": "A segregation energy is that of the cell with the guest at a site, less that with it at the reference, 12.7 Å from the fault's middle. A negative one means that the fault binds the guest. The cell has a uniform background of opposite charge, and no free carriers. The record is for this charge alone, which needn't be the stable one. The fault is polar: in r²SCAN an electron's potential energy steps by +0.049 eV across it, as the height rises towards the cation face. So a negative guest lies 0.049 eV higher anywhere above the fault, until free carriers screen the step. Its energies are shifted to count from the crystal on the other side, with the repeated cell's own field taken out. Every method takes r²SCAN's step, so they agree more than they otherwise would.", "method": "r²SCAN, with plane waves and PAW, in a fixed periodic cell of 192 sites, in which the faults lie 26 Å apart and the guest 13.9 Å from its images. The learned potential PET-MAD, which knows no charge, relaxed 20 starts, with the guest or its neighbours pushed off each site. r²SCAN relaxed every atom, from each ideal site, shaken and without symmetry. The plane waves faded out smoothly about a cutoff of 390 eV, with Gaussian smearing of 0.01 eV, and energies are taken to zero width. The k-mesh was 2×2×1, shifted off Γ. The DFT code's search for lower electronic states ran on each final structure, and included magnetic ones. HSE06 and PBEsol repeated the main sites as single points on r²SCAN's structures, at 300 and 300 eV. The structures were scaled by 0.999 for PBEsol, which brings the pure host to that functional's own volume. There is no spin–orbit coupling, and no vibration or temperature. Neighbours are listed out to 3.00 Å, or to 1.22 times the nearest one's distance if that is more.", "known_errors": "No segregation energy has been checked against a measurement. Wider or longer cells moved ten guests' energies by 0.003 eV (3%) on average, and at most by 0.019. A search with about three times the starts, and harder shakes, changed one of 32 cases drawn at random by over 0.01 eV: an interstitial H, by 0.08. None of those guests had a lone pair.", "segregation_energy_on_the_site_nearest_the_fault's_middle_eV": {"r2SCAN": 0.053, "HSE06": 0.049, "PBEsol": 0.049}, "agreement": "The methods agree on the sign. They span 0.004, or 8% of their mean size.", "lowest_site_near_the_fault": {"height_ang": -2.88, "segregation_energy_eV": {"r2SCAN": 0.025, "HSE06": 0.022, "PBEsol": 0.025}}, "sites": [{"height_ang": 0.41, "segregation_energy_eV": {"r2SCAN": 0.053, "HSE06": 0.049, "PBEsol": 0.049}, "r2SCAN": {"without_the_guest": {"stacking": "hexagonal", "neighbours_ang": "3 As at 2.461, 1 As at 2.467", "bader_charge_e": 2.11}, "neighbours_ang": "3 As at 2.310, 1 As at 2.318", "move_off_the_site_ang": 0.0, "bader_charge_e": 1.58, "gap_on_a_mesh_that_misses_the_band_edges_eV": 1.92}}, {"height_ang": -2.88, "segregation_energy_eV": {"r2SCAN": 0.025, "HSE06": 0.022, "PBEsol": 0.025}, "r2SCAN": {"without_the_guest": {"stacking": "hexagonal", "neighbours_ang": "3 As at 2.461, 1 As at 2.467", "bader_charge_e": 2.11}, "neighbours_ang": "3 As at 2.310, 1 As at 2.324", "move_off_the_site_ang": 0.0, "bader_charge_e": 1.58, "gap_on_a_mesh_that_misses_the_band_edges_eV": 1.95}}, {"height_ang": 3.7, "segregation_energy_eV": {"r2SCAN": 0.052}, "r2SCAN": {"without_the_guest": {"stacking": "cubic", "neighbours_ang": "4 As at 2.459", "bader_charge_e": 2.11}, "neighbours_ang": "4 As at 2.307", "move_off_the_site_ang": 0.01, "bader_charge_e": 1.58, "gap_on_a_mesh_that_misses_the_band_edges_eV": 1.94}}, {"height_ang": 10.25, "segregation_energy_eV": {"r2SCAN": 0.049}, "r2SCAN": {"without_the_guest": {"stacking": "cubic", "neighbours_ang": "4 As at 2.459", "bader_charge_e": 2.11}, "neighbours_ang": "4 As at 2.308", "move_off_the_site_ang": 0.0, "bader_charge_e": 1.58, "gap_on_a_mesh_that_misses_the_band_edges_eV": 2.03}}, {"height_ang": -12.72, "role": "the reference", "stands_at_eV": 0.0, "r2SCAN": {"without_the_guest": {"stacking": "cubic", "neighbours_ang": "4 As at 2.459", "bader_charge_e": 2.11}, "neighbours_ang": "4 As at 2.308", "move_off_the_site_ang": 0.0, "bader_charge_e": 1.58, "gap_on_a_mesh_that_misses_the_band_edges_eV": 2.06}}], "clean_fault_r2SCAN": {"energy_mJ_per_m2": 27.0, "expansion_along_the_normal_ang": 0.024, "volume_for_each_site_ang3": 22.91}, "perfect_crystal_r2SCAN": {"space_group": "F-43m (216)", "unstrained_cell_to_which_the_indices_refer": {"a_ang": 5.679, "b_ang": 5.679, "c_ang": 5.679, "alpha": 90.0, "beta": 90.0, "gamma": 90.0}, "bulk_modulus_at_fixed_shape_and_sites_GPa": 76, "unstrained_gap_eV": 1.81}, "structures_r2SCAN": {"about": "The atoms are those nearest the guest, in Å from it, with z along the fault's normal.", "cell_ang": [[12.047, -6.955, 0.0], [0.0, 13.91, 0.0], [0.0, 0.0, 26.253]], "at_a_height_of_0.41_ang": ["Be 0.000 0.000 0.000", "As -1.884 -1.088 -0.778", "As 1.884 -1.088 -0.779", "As 0.000 2.175 -0.779", "As 0.000 0.000 2.318", "Al -1.960 -1.132 3.243", "Al 0.000 2.264 3.243", "Al 3.956 -0.019 -0.022", "Al 1.961 -1.132 3.243", "Al 1.994 -3.417 -0.022", "Al -3.956 -0.019 -0.022", "Al -1.962 3.436 -0.022", "Al 1.962 3.436 -0.022", "Al -1.995 -3.417 -0.022", "Al -1.991 -1.149 -3.229", "Al 0.000 2.299 -3.229", "Al 1.990 -1.149 -3.229", "As 0.000 0.000 -4.120"], "at_the_reference": ["Be 0.000 0.000 0.000", "As 1.886 1.089 -0.764", "As 0.000 -2.178 -0.764", "As -1.886 1.089 -0.765", "As 0.000 0.000 2.309", "Al 1.995 1.152 -3.207", "Al 0.000 -2.304 -3.207", "Al -1.996 1.152 -3.207", "Al -1.960 -1.132 3.237", "Al 1.960 -1.132 3.237", "Al 0.000 2.263 3.237", "Al 1.996 3.417 -0.016", "Al 3.957 0.021 -0.016", "Al -1.961 -3.438 -0.016", "Al 1.961 -3.438 -0.016", "Al -3.958 0.021 -0.016", "Al -1.997 3.417 -0.016"]}, "run_times": ["r²SCAN relaxation of the perfect crystal, in the DFT code (2 atoms): 7 s on 8 vCPUs (AMD EPYC).", "r²SCAN relaxation of a fault, with single points of it and of the perfect crystal, in the DFT code, 2 runs (16 to 28 atoms): 43 to 103 s each on 16 vCPUs (AMD EPYC).", "a search of a guest's sites and forms on the learned potential PET-MAD (192 atoms): 64 s on 16 vCPUs (Intel Xeon).", "r²SCAN runs of the wide cell without a guest, in the DFT code, 2 runs (192 atoms): 32 to 117 s each on 16 vCPUs (AMD EPYC, Intel Xeon).", "r²SCAN relaxation and single point of a guest at one site, in the DFT code, 5 runs (192 atoms): 273 to 540 s each on 16 vCPUs (AMD EPYC, Intel Xeon).", "HSE06 single points on r²SCAN's structures, in the DFT code (192 atoms): 51 s on one H100.", "PBEsol search for the perfect crystal's volume, in the DFT code (2 atoms): 4 s on 8 vCPUs (AMD EPYC).", "PBEsol single points on r²SCAN's structures, in the DFT code, 3 runs (192 atoms): 170 to 236 s each on 16 vCPUs (AMD EPYC 9755, Intel Xeon 6975P-C)."]}